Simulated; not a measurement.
{"material": "C2/c Cu₆Sn₅(100) on Pa-3 MgTe₂(110)", "family": "metals on semiconductors and insulators", "design": {"substrate": "MgTe2", "film": "Cu6Sn5", "fit": 1}, "method": "One abrupt interface between two stoichiometric slabs in vacuum, at 0 K, with the film strained to the substrate. Indices are on the axes of each space group's standard setting. Each crystal was relaxed beforehand in r²SCAN+rVV10 in VASP. The learned potential PET-MAD ranked its faces and endings, and with D3 chose the arrangement, and but for magnetic metals and some other magnets set the film's thinning and inner displacements and each slab's far face, which DFT holds as they are. r²SCAN+rVV10 in our DFT code (PAW, 480 eV, dipole correction) relaxed up to 6 Å on each side of the interface, and the same atoms of each slab alone, for up to three pairs of endings. The values are those of the pair with the highest work of separation less the cost of its two cuts, which is the potential's less what the bare slabs gain in DFT. Band edges are those of the unstrained bulk crystals in HSE06, plus any spin–orbit shift from r²SCAN in VASP, lined up by the atoms' potentials in each slab's middle, and followed to the interface along any field there.", "check_against_measurements": {"summary": "The barriers were compared with published measurements on 249 pairs, whatever face was measured and with a pair's two barriers related by its measured gap, and were 0.45 eV off for electrons and 0.53 for holes (root mean square), with the largest misses on wide gaps. Their differences between two substrates under one metal beat predicting none, though for electrons only narrowly without the gaps of over 5 eV, but those between two metals on one substrate didn't: they were 0.44 eV off against 0.38, though 70% of those measured at 0.2 eV or more had the right sign. The works were compared with those of 62 pairs, mostly from liquid drops on ceramics or glass and then raised by 28% (the median by which the solid metals' calculated surface energies exceed their liquids' measured surface tensions), and were 0.76 J/m² too high on average, most of all on nitrides, SiC and diamond, and their differences were worse than predicting none (1.04 against 0.54 J/m²). The dipole is unchecked. Where two metals' barriers were calculated to differ by 0.65 eV or more, the measured difference was typically a third of that, so a ranking of metals is the calculation's, and may not hold in real contacts. The 25 electron barriers that were calculated at 0.6 eV or less, with 1.5 eV or more for holes, were 0.5 eV too low on average. About a fifth of the library was added after this comparison: most of its magnets, ordered alloys and semimetals, every crystal of over 24 atoms, and those with Pr, Nd or a noble gas. Eleven electron barriers with those metals, seven of them Cr's, were then 0.77 eV off, or 0.43 without Cr on BN, which was 2.2 eV too low. Three more were stopped unfinished.", "properties": {"electron barrier": {"bar": "missed, with an error in a change of substrate of 0.63 eV, against a bar of 0.40 and 1.31 for predicting no change", "least_change_taken_as_resolved": "0.65 eV"}, "hole barrier": {"bar": "missed, with an error in a change of substrate of 0.80 eV, against a bar of 0.40 and 1.71 for predicting no change", "least_change_taken_as_resolved": "0.8 eV"}}, "failed": {"a barrier's change between two metals on one substrate": "an error of 0.44 eV, against a bar of 0.40 and 0.38 for predicting no change", "work of separation": "an error in a change of 1.04 J/m², against a bar of 0.45 and 0.54 for predicting no change"}}, "known_limit": "Against measurements of liquid metals on crystals with a gap, this method's works of separation did worse than predicting no change. They are those of ideal, clean faces, and can be many times the measured ones, above all on diamond, SiC and nitrides.", "warnings": ["Nothing tests how far the two crystals would react in time, or whether this interface could be grown. Other faces, endings or oxygen contents can give very different values."], "caution": "Some of these results are doubtful; see the notes after them.", "substrate": {"formula": "MgTe2", "space_group": "Pa-3", "lattice_lengths_A": [7.043, 7.043, 7.043], "face": "(110)", "cells_in_the_ending": 1, "outer_planes_before_relaxing": "Te, Mg₂Te₂ at 1.1 Å, Te₂ at 2.4 Å (the cut goes through a plane of Te₂, and leaves it partly filled, with Te)", "on_the_relaxed_bare_face": "each element's outermost atom lies at a depth of 0.0 Å for Te and 1.5 Å for Mg", "hse06_gap_eV": 1.74, "r2scan_rvv10_gap_without_spin_orbit_coupling_eV": 1.33, "spin_orbit_coupling_included": true, "bare_ionisation_energy_eV": 5.43, "bare_electron_affinity_eV": 3.69}, "film": {"formula": "Cu6Sn5", "space_group": "C2/c", "lattice_lengths_A": [10.944, 7.237, 9.824], "face": "(100)", "cells_in_the_ending": 1, "outer_planes_before_relaxing": "Cu₂Sn₂, Cu₄Sn₂ at 1.2 Å, Cu₂Sn₂ at 2.3 Å", "on_the_relaxed_bare_face": "each element's outermost atom lies at a depth of 0.0 Å for Sn and 0.4 Å for Cu", "note": "The lattice lengths are the unstrained crystal's, and the bare levels the strained film's.", "bare_work_function_eV": 4.53}, "fit": "1 cell of Cu₆Sn₅(100) on 1 of MgTe₂(110), with [010] along [001], in 70.2 Å² and 120 atoms; the film is strained by +1.4% and −2.7% in the plane and +0.8% along its normal", "values": {"electron_barrier_eV": 0.78, "hole_barrier_eV": 0.97, "work_of_separation_J_per_m2": 1.02, "shortest_distance_across_A": 2.56, "interface_dipole_eV": 0.07}, "standard_errors": {"work_of_separation_J_per_m2": 0.01, "electron_barrier_eV": 0.07, "hole_barrier_eV": 0.07, "interface_dipole_eV": 0.09, "shortest_distance_across_A": 0.01}, "definitions": {"electron_barrier_eV": "The substrate's conduction edge less the Fermi level.", "hole_barrier_eV": "The Fermi level less the substrate's valence edge.", "work_of_separation_J_per_m2": "The energy to part the interface into two relaxed slabs, with the film still strained.", "shortest_distance_across_A": "The shortest distance between an atom of the substrate and one of the film.", "interface_dipole_eV": "How far joining raises the film's levels against the substrate's, from where a common vacuum level puts them.", "standard_errors": "Rough allowances for tied endings, a field in a slab, charge in r²SCAN's bands or a semimetal's gap on the k-mesh. They aren't statistical, and leave out the method's own error."}, "search": ["the learned potential PET-MAD, with D3's dispersion, relaxed 48 placings of 3 pairs of endings, and has a work of separation of 1.18 J/m² for this one", "MgTe₂ ends, before relaxing and in one cell of its face, in Te, Mg₂Te₂ at 1.1 Å, Te₂ at 2.4 Å (the cut goes through a plane of Te₂, and leaves it partly filled, with Te)", "Cu₆Sn₅ ends, before relaxing and in one cell of its face, in Cu₂Sn₂, Cu₄Sn₂ at 1.2 Å, Cu₂Sn₂ at 2.3 Å"], "other_endings": ["in the same DFT with Cu₆Sn₅ ending in Cu₂Sn₂, Cu₂Sn₂ at 1.1 Å, Cu₂Sn₂ at 2.2 Å, which ranks 0.01 J/m² behind: electron barrier 0.92 eV, hole barrier 0.83 eV, dipole −0.11 eV and work of separation 1.01 J/m², with a bare work function of 4.50 eV for Cu₆Sn₅ and Cu–Te nearest across (its joined cell's furthest atom, of Te, moved 2.51 Å; less sure, for a rearranged joined cell)", "in the same DFT with Cu₆Sn₅ ending in Cu₂Sn₂, Cu₂Sn₂ at 1.2 Å, Cu₄Sn₂ at 2.3 Å, which ranks 0.05 J/m² behind: electron barrier 1.02 eV, hole barrier 0.72 eV, dipole −0.10 eV and work of separation 0.97 J/m², with a bare work function of 4.61 eV for Cu₆Sn₅ and Cu–Te nearest across (its joined cell's furthest atom, of Te, moved 1.82 Å; less sure, for a rearranged joined cell)", "another pair of endings ties with the first, in this ranking or in the potential's alone, so its values could have come first"], "bonding": "shortest distance across 2.56 Å (Cu–Te, the film's atom first); contacts within 1.17 times their covalent radii and 0.7 Å of both atoms' shortest: Cu–Te 8.6 per nm² at 2.56–2.88 Å, Sn–Te 2.9 per nm² at 2.94–2.95 Å", "structure": {"cell_A": [[7.043, 0.0, 0.0], [0.0, 9.96, 0.0], [0.0, 0.0, 51.84]], "symbols": "Te Mg Mg Te Te Te Te Mg Mg Te Te Te Te Mg Mg Te Te Te Te Mg Mg Te Te Te Te Mg Mg Te Te Te Te Mg Mg Te Te Te Te Mg Mg Te Te Te Te Mg Mg Te Te Te Te Mg Mg Te Te Te Cu Cu Sn Sn Sn Sn Cu Cu Sn Sn Cu Cu Cu Cu Cu Cu Sn Sn Cu Cu Sn Sn Cu Cu Sn Sn Sn Sn Cu Cu Sn Sn Cu Cu Cu Cu Cu Cu Sn Sn Cu Cu Sn Sn Cu Cu Sn Sn Sn Sn Cu Cu Sn Sn Cu Cu Cu Cu Cu Cu Sn Sn Cu Cu Sn Sn", "substrate_atoms": 54, "positions_from_the_learned_potential_A": [[4.68, 4.92, 6.55], [6.94, 0.11, 8.18], [7.02, 5.01, 8.09], [2.59, 1.09, 7.7], [4.37, 8.89, 7.62], [2.85, 5.05, 8.65], [6.17, 2.6, 9.18], [3.57, 7.52, 10.12], [3.38, 2.48, 10.17], [6.23, 6.39, 10.38], [0.88, 8.56, 10.3], [0.77, 2.49, 11.44], [4.3, 0.02, 11.58], [0.0, 4.98, 12.73], [0.0, 0.0, 12.73], [2.72, 6.11, 12.73], [4.32, 3.85, 12.73], [2.72, 0.0, 13.86], [6.25, 7.47, 14.09], [3.52, 2.49, 15.22], [3.52, 7.47, 15.22], [6.25, 1.36, 15.22], [0.8, 3.62, 15.22], [0.8, 7.47, 16.35], [4.32, 4.98, 16.58], [0.0, 0.0, 17.71], [0.0, 4.98, 17.71], [2.72, 1.13, 17.71], [4.32, 8.83, 17.71], [2.72, 4.98, 18.84], [6.25, 2.49, 19.07], [3.52, 7.47, 20.2], [3.52, 2.49, 20.2], [6.25, 6.34, 20.2], [0.8, 8.6, 20.2], [0.8, 2.49, 21.33], [4.32, 0.0, 21.56], [0.0, 4.98, 22.69], [0.0, 0.0, 22.69], [2.72, 6.11, 22.69], [4.32, 3.85, 22.69], [2.78, 9.92, 23.91], [6.18, 7.47, 23.99], [3.59, 2.62, 25.12], [3.57, 7.25, 25.35], [6.18, 1.38, 25.03], [0.86, 3.54, 25.07], [0.74, 7.37, 26.27], [4.11, 4.77, 26.99], [6.69, 9.75, 27.31], [6.82, 4.69, 27.39], [0.25, 2.1, 28.72], [4.07, 9.06, 27.79], [1.36, 6.15, 29.23], [3.37, 0.79, 45.18], [4.17, 5.77, 45.18], [2.75, 8.13, 45.29], [4.79, 3.15, 45.29], [0.99, 1.61, 44.56], [6.55, 6.59, 44.56], [0.42, 9.02, 44.19], [0.08, 4.03, 44.18], [2.62, 4.74, 43.43], [4.93, 9.72, 43.43], [3.49, 2.13, 43.12], [4.05, 7.11, 43.12], [0.18, 0.44, 42.14], [0.32, 5.42, 42.14], [6.21, 7.83, 42.08], [1.34, 2.85, 42.08], [1.74, 7.88, 42.19], [5.81, 2.89, 42.19], [3.99, 8.47, 40.96], [3.55, 3.49, 40.96], [4.92, 5.78, 40.97], [2.63, 0.8, 40.97], [0.23, 1.78, 40.03], [0.27, 6.76, 40.02], [6.23, 9.28, 39.81], [1.31, 4.3, 39.81], [4.84, 2.27, 38.99], [2.71, 7.24, 39.0], [3.79, 9.76, 38.78], [3.75, 4.78, 38.78], [6.18, 5.71, 37.84], [1.36, 0.73, 37.84], [0.08, 3.06, 37.79], [0.42, 8.04, 37.79], [3.77, 1.21, 36.68], [3.77, 6.19, 36.68], [2.61, 8.68, 36.68], [4.93, 3.7, 36.68], [5.17, 8.68, 36.68], [2.37, 3.69, 36.68], [0.43, 9.31, 35.56], [0.08, 4.33, 35.56], [1.36, 6.66, 35.51], [6.18, 1.68, 35.51], [3.75, 2.57, 34.57], [3.81, 7.57, 34.62], [2.7, 0.12, 34.34], [4.84, 5.1, 34.35], [1.33, 3.09, 33.53], [6.23, 8.05, 33.6], [0.26, 0.64, 33.37], [0.21, 5.6, 33.34], [2.64, 6.5, 32.49], [4.91, 1.55, 32.36], [3.59, 3.88, 32.36], [3.91, 8.8, 32.38], [0.3, 2.04, 31.28], [0.23, 7.13, 31.29], [6.12, 9.43, 31.36], [1.47, 4.46, 31.25], [1.63, 9.55, 31.27], [5.89, 4.47, 31.25], [3.92, 0.14, 30.22], [3.71, 5.05, 29.75], [4.82, 7.45, 30.14], [2.92, 2.5, 29.89]], "relaxed_positions_A": [[4.68, 4.92, 6.55], [6.94, 0.11, 8.18], [7.02, 5.01, 8.09], [2.59, 1.09, 7.7], [4.37, 8.89, 7.62], [2.85, 5.05, 8.65], [6.17, 2.6, 9.18], [3.57, 7.52, 10.12], [3.38, 2.48, 10.17], [6.23, 6.39, 10.38], [0.88, 8.56, 10.3], [0.77, 2.49, 11.44], [4.3, 0.02, 11.58], [0.0, 4.98, 12.73], [0.0, 0.0, 12.73], [2.72, 6.11, 12.73], [4.32, 3.85, 12.73], [2.72, 0.0, 13.86], [6.25, 7.47, 14.09], [3.52, 2.49, 15.22], [3.52, 7.47, 15.22], [6.25, 1.36, 15.22], [0.8, 3.62, 15.22], [0.8, 7.47, 16.35], [4.32, 4.98, 16.58], [0.0, 0.0, 17.71], [0.0, 4.98, 17.71], [2.72, 1.13, 17.71], [4.32, 8.83, 17.71], [2.72, 4.98, 18.84], [6.25, 2.49, 19.07], [3.52, 7.47, 20.2], [3.52, 2.49, 20.2], [6.25, 6.34, 20.2], [0.8, 8.6, 20.2], [0.8, 2.49, 21.33], [4.32, 0.0, 21.56], [0.0, 4.98, 22.69], [0.0, 0.0, 22.69], [2.72, 6.11, 22.69], [4.32, 3.85, 22.69], [2.78, 9.9, 23.89], [6.18, 7.47, 24.0], [3.59, 2.61, 25.14], [3.59, 7.21, 25.36], [6.19, 1.35, 25.06], [0.86, 3.53, 25.08], [0.77, 7.35, 26.24], [4.12, 4.77, 27.0], [6.74, 9.7, 27.36], [6.84, 4.67, 27.42], [0.27, 2.08, 28.73], [4.09, 9.06, 27.84], [1.35, 6.12, 29.25], [3.37, 0.82, 45.2], [4.18, 5.8, 45.2], [2.76, 8.16, 45.32], [4.79, 3.18, 45.31], [0.99, 1.64, 44.58], [6.56, 6.62, 44.59], [0.42, 9.05, 44.21], [0.09, 4.07, 44.21], [2.62, 4.78, 43.45], [4.93, 9.75, 43.46], [3.5, 2.16, 43.14], [4.05, 7.14, 43.14], [0.19, 0.48, 42.16], [0.32, 5.46, 42.16], [6.21, 7.86, 42.1], [1.34, 2.88, 42.1], [1.74, 7.91, 42.22], [5.81, 2.93, 42.22], [4.0, 8.5, 40.99], [3.56, 3.52, 40.98], [4.92, 5.82, 40.99], [2.63, 0.84, 40.99], [0.23, 1.81, 40.05], [0.28, 6.79, 40.05], [6.24, 9.31, 39.83], [1.32, 4.33, 39.83], [4.84, 2.3, 39.02], [2.71, 7.28, 39.02], [3.8, 9.8, 38.8], [3.76, 4.82, 38.8], [6.19, 5.74, 37.87], [1.37, 0.76, 37.87], [0.08, 3.09, 37.82], [0.43, 8.07, 37.82], [3.78, 1.24, 36.7], [3.78, 6.22, 36.7], [2.62, 8.71, 36.7], [4.93, 3.73, 36.7], [5.18, 8.71, 36.7], [2.38, 3.73, 36.7], [0.43, 9.35, 35.58], [0.08, 4.37, 35.58], [1.37, 6.7, 35.53], [6.19, 1.72, 35.53], [3.77, 2.59, 34.59], [3.8, 7.59, 34.65], [2.69, 0.14, 34.36], [4.84, 5.12, 34.37], [1.32, 3.1, 33.57], [6.22, 8.08, 33.66], [0.26, 0.66, 33.38], [0.19, 5.6, 33.35], [2.61, 6.52, 32.55], [4.9, 1.55, 32.39], [3.57, 3.9, 32.4], [3.88, 8.79, 32.42], [0.28, 2.07, 31.3], [0.24, 7.17, 31.32], [6.1, 9.42, 31.4], [1.47, 4.46, 31.28], [1.62, 9.57, 31.26], [5.88, 4.44, 31.29], [3.94, 0.14, 30.26], [3.7, 5.05, 29.84], [4.82, 7.45, 30.2], [2.94, 2.5, 29.9]], "largest_force_eV_per_A": 0.025}, "notes_on_the_results": {"warnings": ["MgTe₂'s bare levels, and so the dipole, are those of its partly filled plane, and may be far from a real surface's. So may the line-up, where the crystals hardly bond.", "The joined cell has rearranged, moving an atom of Te in MgTe₂ by 2.8 Å, and another search could end elsewhere."]}, "run_times": ["structure search with the learned potential PET-MAD and D3 (120 atoms): 290 s on 16 vCPUs (AMD EPYC).", "r²SCAN+rVV10 potentials and edges of a bulk crystal in our DFT code (12 atoms): 6 s on 16 vCPUs (AMD EPYC).", "HSE06 band edges of a bulk crystal in our DFT code (12 atoms): 18 s on 16 vCPUs (AMD EPYC).", "r²SCAN+rVV10 relaxation of a slab in our DFT code, 7 runs (54 to 120 atoms): 75 to 552 s each on 16 vCPUs (AMD EPYC, Intel Xeon).", "r²SCAN+rVV10 single point of a slab in our DFT code, 3 runs (120 atoms): 270 to 320 s each on 60 vCPUs (Intel Xeon).", "r²SCAN+rVV10 single point of a slab in our DFT code, 4 runs (54 to 66 atoms): 144 to 242 s each on 16 vCPUs (Intel Xeon)."]}